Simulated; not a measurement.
{"formula": "Ca8Ru3N8", "space_group": "C2/m", "property": "altermagnetism and spin splitting", "method": {"name": "r²SCAN", "program": "dft", "known_error": "Its classing of a given order agreed with a second analysis for all 137 antiferromagnets in our tests, so it is as sure as the calculated order and structure."}, "notes": ["These values belong to the calculated collinear order, which may well not be the real one, and another order would have others.", "The remaining notes are on the crystal's structure and ground state.", "r²SCAN can choose the wrong magnetic order, or give one to a crystal that really has none."], "caution": "The crystal's structure or ground state is in some doubt; see the notes after the results.", "values": {"is_altermagnet": false, "largest_spin_moment_within_a_sphere_μB": 0.38}, "structure": {"cell": {"a": 17.967, "b": 4.964, "c": 7.23, "beta": 104.99}, "sites": [["Ca", "4i", 0.0998, 0, 0.4661], ["Ca", "4i", 0.1643, 0, 0.9732], ["Ca", "4i", 0.3017, 0, 0.6958], ["Ca", "4i", 0.4773, 0, 0.2556], ["Ru", "2a", 0, 0, 0], ["Ru", "4i", 0.3121, 0, 0.287], ["N", "4i", 0.0261, 0, 0.7742], ["N", "4i", 0.2144, 0, 0.3292], ["N", "4i", 0.3288, 0, 0.0494], ["N", "4i", 0.4016, 0, 0.5077]], "relaxed_in": "r²SCAN", "starting_structure": "a guess, made by putting other elements into a known structure and scaling its cell"}, "ground_state": {"method": "r²SCAN", "program": "dft", "energy_above_hull_meV_per_atom": 52, "magnetic_order": "antiferromagnetic"}, "notes_on_the_results": {"notes": ["In the calculated order, spins are opposed in half of the Ru2–Ru2 pairs at 4.86 Å and in half at 4.92 Å. An element's sites are numbered as they come in the structure. The real crystal's pattern can be another.", "It isn't an altermagnet, since a translation takes one spin's atoms to the other's, which makes the two spins' bands the same at every k-point. None of the orders that were searched is one.", "The remaining notes are on the crystal's structure and ground state.", "Calculated moments can open a gap as narrow as this crystal's in one that is really a metal, as r²SCAN's do in TaSe₂, though a real gap may also be wider.", "The ground state leaves out spin–orbit coupling, which is strong on Ru, and can change or remove the moments, and with them the order and any gap."]}}